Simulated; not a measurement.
{"property": "nucleation of a metal on a surface: a small cluster, flat against heaped", "metal": "Mn", "atoms": 3, "substrate": "a free monolayer of MoS₂, with one top S in 16 missing", "series": ["Mn clusters on a free monolayer of MoS₂, with one top S in 16 missing, by the number of atoms", "Clusters of 3 atoms on a free monolayer of MoS₂, with one top S in 16 missing, by the metal", "Clusters of 3 Mn atoms, by the substrate"], "slab": "The sheet has the bulk crystal's lattice, and one atom is held so that it can't drift. Its cell has 47 atoms.", "method": "Plane-wave PAW DFT, with a dipole correction, a 2×2 k-mesh and 0.03 eV of Gaussian smearing, from which the energies are extrapolated to none. r²SCAN+rVV10 (cutoff 510 eV) chose the structures. PBEsol (420 eV) and rev-vdW-DF2 (420 eV) relaxed those again wherever they give a value, with no wider search. All are on r²SCAN+rVV10's lattice. In the DFT code each final energy had a search for lower electronic states with collinear spins, which doesn't try every magnetic order. There is no spin–orbit, zero-point or thermal term, and no vibrations were calculated. The free atom is in each method's lowest state, which needn't be the real atom's.", "search": "The learned potentials PET-MAD-S v1.6.0 and PET-OMat-S v1.0.0 (with D3) and a third one relaxed 410 random, grown and altered starts, and any that split or came within 4.3 Å of its periodic image was dropped. r²SCAN+rVV10 at 450 eV on a 1×1 k-mesh shifted off Γ began to relax 18 of their low structures, and went on with 8, of which 4 had the full settings. A potential also chose some of the relaxations' steps, but every structure here ends on DFT's own forces (at most 0.06 eV/Å, or 0.08 in the other relaxed methods).", "definitions": "A cluster is heaped if an atom sits on top of others, or stands over 1.2 Å above one and clearly further from the slab, so an upright one counts. Any other is called flat, and can be tilted, puckered or even three-dimensional. Either may be a saddle. One under which a bond of the slab has parted counts apart, as reacted. Reactions, alloying and defects weren't searched for. But for their difference, the energies are of the lower of flat and heaped, and a positive binding is a gain.", "known_errors": "This method missed our own marks against measurements. In r²SCAN+rVV10, dimers' binding on metals had a median error of 47% (0.09 eV; always guessing the measured median gives 34%), too strong in 6 of 14, with the right sign in 10 of 11 changes over 0.1 eV. Lone atoms' binding, nearly all on metals, had a median error of 26% (0.53 eV; always guessing the measured median gives 15%), too strong in 21 of 26, with the right sign in 48 of 62 changes over 0.1 eV. Whether the flat cluster of six is the lower gave the observed wetting in 50 of 59 pairs, and wrongly said 'wets' in 9 and 'does not wet' in 0, while guessing that metals alone are wetted gets 50. No nitride, silica or passivated face was among these. A search of twice the effort from another seed, on 25 random pairs of this sort, ended over 0.1 eV lower for 8 of 129 structures and as much higher for 1 (by at most 1.2 eV, or 11% of that one's binding against free atoms). It found 6 forms that the first hadn't, and missed 3. With a denser mesh (and a metal one layer thicker) or a wider sheet, the binding per atom of 12 clusters of four against free atoms moved by at most 0.09 eV (2%). Heaped less flat moved by at most 0.11 eV (10% of its mean size), but for one case whose new search missed the lowest heap, by 2.0 eV.", "doubts": ["The lone adatom sits in the cell's one vacancy, so a binding against lone adatoms or smaller clusters sets one cluster on one vacancy against parts that each have their own. It's far weaker than the binding of an atom that arrives over the perfect sheet, and a negative value doesn't mean that the atoms repel.", "Some of these results are doubtful; see the notes after them."], "note": "Its flat form's atoms differ in height by 1.2 Å, so that form isn't a level layer.", "energies_eV": {"heaped less flat, for the whole cluster (positive if flat is lower)": {"r²SCAN+rVV10": 0.43, "PBEsol": 0.58, "rev-vdW-DF2": 0.33}, "binding per atom, against lone adatoms": {"r²SCAN+rVV10": -1.01, "PBEsol": -0.83, "rev-vdW-DF2": -0.88}, "binding of the last atom, against a lone adatom": {"r²SCAN+rVV10": -1.36, "PBEsol": -0.68, "rev-vdW-DF2": -0.88}, "binding per atom, against free atoms": {"r²SCAN+rVV10": 2.45, "PBEsol": 2.99, "rev-vdW-DF2": 2.5}}, "agreement_on_the_sign": {"heaped less flat, for the whole cluster (positive if flat is lower)": "all 3 methods agree", "binding per atom, against lone adatoms": "all 3 methods agree"}, "reacted_over_the_lowest_intact_in_r²SCAN+rVV10_eV": -1.79, "structures_in_r²SCAN+rVV10": {"surface_cell_ang": [[12.69, 0.0], [-6.35, 10.99]], "flat": {"shape": "planar", "raised_atoms": 0, "distances_between_neighbours_ang": [2.46, 2.47, 2.79], "each_atom's_nearest_in_the_slab_ang": ["S 2.39, S 2.49", "Mo 2.48, S 2.53, S 2.55", "S 2.40, S 2.54"], "heights_over_the_clean_slab's_highest_atom_but_H_ang": [1.61, 0.44, 1.64], "largest_move_of_a_slab_atom_but_H_ang": 0.24, "bader_charge_e": 1.51, "atoms'_Hirshfeld_moments_muB": [4.3, 3.6, -4.6], "moment_of_the_cell_muB": 3.0, "highest_filled_and_lowest_empty_level_on_the_mesh_from_the_vacuum_eV": [-4.18, -3.88], "binding_within_the_cluster_lifted_off_and_frozen_eV": 1.74, "binding_of_that_frozen_cluster_to_the_slab_eV": 5.62, "distance_to_its_periodic_image_ang": 9.9, "atoms_from_its_middle_ang": ["Mn 0.24 -1.49 0.38", "Mn 0.94 0.57 -0.79", "Mn -1.18 0.91 0.41"], "nearest_slab_atoms_ang": ["S -1.23 -2.53 -1.18", "S -2.84 0.21 -1.18", "Mo 2.00 1.14 -2.96", "S 1.93 -2.51 -1.14", "S 1.89 2.87 -1.26", "S -1.23 2.93 -1.14", "S 3.43 0.20 -1.24", "Mo 0.40 -1.58 -2.74", "Mo -1.22 1.15 -2.74"]}, "heaped": {"shape": "planar", "raised_atoms": 1, "distances_between_neighbours_ang": [2.44, 2.6, 2.62], "each_atom's_nearest_in_the_slab_ang": ["S 2.43, S 2.43, Mo 2.70, Mo 2.70", "S 2.37, S 2.38", "S 4.20"], "heights_over_the_clean_slab's_highest_atom_but_H_ang": [0.56, 1.13, 3.09], "largest_move_of_a_slab_atom_but_H_ang": 0.14, "bader_charge_e": 1.22, "atoms'_Hirshfeld_moments_muB": [3.6, -4.2, 4.6], "moment_of_the_cell_muB": 3.0, "highest_filled_and_lowest_empty_level_on_the_mesh_from_the_vacuum_eV": [-4.04, -3.47], "binding_within_the_cluster_lifted_off_and_frozen_eV": 1.82, "binding_of_that_frozen_cluster_to_the_slab_eV": 5.11, "distance_to_its_periodic_image_ang": 10.7, "atoms_from_its_middle_ang": ["Mn 0.00 1.00 -1.03", "Mn 0.01 -1.37 -0.46", "Mn -0.01 0.37 1.50"], "nearest_slab_atoms_ang": ["S 1.60 -2.72 -1.60", "S -1.59 -2.72 -1.60", "S -1.57 2.77 -1.58", "S 1.57 2.77 -1.58", "Mo -1.58 0.99 -3.22", "Mo 1.59 0.99 -3.22", "Mo 0.00 -1.83 -3.19", "S -3.11 0.04 -1.62", "S 3.12 0.04 -1.62"]}, "reacted": {"shape": "planar", "distances_between_neighbours_ang": [2.59, 3.04], "each_atom's_nearest_in_the_slab_ang": ["S 2.34, S 2.43, S 2.47", "S 2.42, Mo 2.69, Mo 2.78", "S 2.26, S 2.33, S 2.37"], "heights_over_the_clean_slab's_highest_atom_but_H_ang": [0.56, 0.42, 1.22], "slab_bonds_parted": {"Mo–S": 3}, "largest_move_of_a_slab_atom_but_H_ang": 2.65, "bader_charge_e": 2.59, "atoms'_Hirshfeld_moments_muB": [-3.9, -4.2, 4.1], "moment_of_the_cell_muB": -3.0, "highest_filled_and_lowest_empty_level_on_the_mesh_from_the_vacuum_eV": [-4.95, -4.43], "distance_to_its_periodic_image_ang": 9.8, "atoms_from_its_middle_ang": ["Mn -0.98 1.15 -0.17", "Mn 1.91 0.21 -0.31", "Mn -0.93 -1.36 0.49"], "nearest_slab_atoms_ang": ["S 0.33 0.21 1.52", "S 0.62 -2.53 -0.80", "S -2.60 -2.48 -0.76", "S 0.56 2.93 -0.78", "S -2.59 2.93 -0.75", "Mo 0.55 1.15 -2.43", "Mo -2.64 1.14 -2.39", "Mo 2.10 -1.60 -2.42", "Mo -0.96 -1.60 -2.37", "Mo 3.69 1.11 -2.38", "S 3.67 -2.45 -0.81", "S 3.67 2.89 -0.77", "S 5.23 0.21 -0.77", "S -4.18 0.24 -0.77"]}}, "lone_adatom": {"binding_against_the_free_atom_eV": {"r²SCAN+rVV10": 3.46, "PBEsol": 3.83, "rev-vdW-DF2": 3.38}, "in_r²SCAN+rVV10": {"each_atom's_nearest_in_the_slab_ang": ["Mo 2.65, Mo 2.65, Mo 2.66"], "heights_over_the_clean_slab's_highest_atom_but_H_ang": [0.27], "largest_move_of_a_slab_atom_but_H_ang": 0.1, "bader_charge_e": 0.67, "atoms'_Hirshfeld_moments_muB": [4.1], "moment_of_the_cell_muB": 3.0, "highest_filled_and_lowest_empty_level_on_the_mesh_from_the_vacuum_eV": [-5.57, -4.26]}}, "free_atom's_unpaired_electrons": {"r²SCAN+rVV10": 5.0, "PBEsol": 5.0, "rev-vdW-DF2": 5.0, "HSE06+D3(BJ)": 5.0}, "clean_slab_in_r²SCAN+rVV10": {"band_edges_from_the_vacuum_on_a_3x3_mesh_through_Gamma_eV": [-6.02, -4.85]}, "other_runs": "Those of the lone adatom, the clean slab and the other references are in this pair's record of two atoms, and each smaller cluster's in its own.", "notes_on_the_results": {"doubts": ["With 3 Mn a reacted structure lies lower in r²SCAN+rVV10, so the intact ones that the energies use are only metastable."]}, "run_times": ["relaxations with a learned potential, and not DFT, 4 runs (50 atoms): 1 to 11 s each on one shared H100.", "search for a cluster's structures on the learned potential PET-MAD-S v1.6.0 (50 atoms): 419 s on 8 vCPUs (AMD EPYC).", "search for a cluster's structures on the learned potential PET-OMat-S v1.0.0 (50 atoms): 188 s on 8 vCPUs (Intel Xeon).", "r²SCAN+rVV10 points of a first look at a cluster, in the DFT code, 9 runs (50 atoms): 12 to 20 s each on one H100.", "r²SCAN+rVV10 points of a first look at a cluster (first steps chosen on PET-MAD-S v1.6.0, corrected to them), in the DFT code, 5 runs (50 atoms): 19 to 22 s each on one H100.", "r²SCAN+rVV10 points of a first look at a cluster (first steps chosen on PET-OMat-S v1.0.0, corrected to them), in the DFT code, 4 runs (50 atoms): 19 to 21 s each on one H100.", "r²SCAN+rVV10 points that relax a cluster (first steps chosen on PET-MAD-S v1.6.0, corrected to them), in the DFT code, 3 runs (50 atoms): 46 to 91 s each on one H100.", "r²SCAN+rVV10 points that relax a cluster (first steps chosen on PET-OMat-S v1.0.0, corrected to them), in the DFT code, 2 runs (50 atoms): 26 to 31 s each on one H100.", "r²SCAN+rVV10 points that relax a cluster, in the DFT code, 3 runs (50 atoms): 11 to 20 s each on one H100.", "r²SCAN+rVV10 points that relax a cluster, with the search for lower states (first steps chosen on PET-MAD-S v1.6.0, corrected to them), in the DFT code, 2 runs (50 atoms): 37 to 96 s each on one H100.", "r²SCAN+rVV10 points that relax a cluster, with the search for lower states, in the DFT code (50 atoms): 26 s on one H100.", "r²SCAN+rVV10 points that relax a cluster, with the search for lower states (first steps chosen on PET-OMat-S v1.0.0, corrected to them), in the DFT code (50 atoms): 46 s on one H100.", "PBEsol points that relax a cluster, with the search for lower states (first steps chosen on PET-MAD-S v1.6.0, corrected to them), in the DFT code (50 atoms): 43 s on one H100.", "rev-vdW-DF2 points that relax a cluster, with the search for lower states (first steps chosen on PET-MAD-S v1.6.0, corrected to them), in the DFT code (50 atoms): 43 s on one H100.", "r²SCAN+rVV10 single points of a cluster lifted off its slab, with the search for lower states, in the DFT code, 2 runs (3 atoms): 16 to 17 s each on one H100.", "PBEsol points that relax a cluster, with the search for lower states (first steps chosen on PET-OMat-S v1.0.0, corrected to them), in the DFT code (50 atoms): 32 s on one H100.", "rev-vdW-DF2 points that relax a cluster, with the search for lower states (first steps chosen on PET-OMat-S v1.0.0, corrected to them), in the DFT code (50 atoms): 46 s on one H100."]}